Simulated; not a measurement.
{"series": "Thermal ALD on NiSi(010) from Ni(acac)2", "what_changes": "the co-reactant", "about": "These values are gathered from the members' own records, and the series may have further members that aren't given here. A pair of members is compared in the methods that have both. The methods disagree on it if two put it in opposite orders, each by more than any stated margin, and it's otherwise too close to tell if one is within that margin. Signs are counted likewise. A percentage is null where the mean size is within the margin. Agreement between methods doesn't show that they're right.", "quantities": [{"quantity": "the width of the film's window of self-limited growth up to 400 °C, in K (25 for each temperature in it)", "methods_and_checks": ["Our own mean-field simulations of thermal ALD on one face of the film, every 25 °C from 50 to 650 °C, with rate constants from plane-wave DFT: rev-vdW-DF2's structures and vibrations, and each functional's single points. Doses are 10 Pa of the precursor for 2 s and 100 Pa of each co-reactant for 10 s. optB88-vdW is close kin to rev-vdW-DF2, and RPBE has no dispersion, which can give a molecule a false barrier to landing. The model has only the film's own surface and buries free carbon only where a quantity says so, so it can miss the decomposition that ends a real window. It assumes that by-products never return, so that an uphill cycle can run, that a dose of Si or B limits itself, and that just one layer of a compound film can react in a cycle, and mixes freely. It also assumes that H and a co-reactant's own species don't crowd the precursor's, though in DFT's layers they do. Many windows rest on that, so a note gives rev-vdW-DF2's value with shared crowding where it differs. Each cycle has its own list of steps, whose choice can change a carbon-bearing precursor's growth hundreds of times, and decide whether there is any. A full layer can jam, since a step's products need their whole size in it, which can give a false lack of growth. Growth can be very sensitive to those sizes: making one residue 7% smaller cut one cycle's a hundredfold, and giving fragments that differ only in H their own sizes, in place of one, moved some onsets by over 200 K, in several functionals alike. Growth counts as the film's where it's near its composition, the precursor doesn't go on depositing with its residues, and no one foreign solid stays favoured, with over one atom a nm² of its foreign elements on the face, through all the doses (in unlimited growth, the precursor's) of the last cycle, or of most of the last ones where they swing. One usually is after some dose, so a real film may be impure. Growth doesn't count as self-limited where a longer dose of the precursor, or of a co-reactant with Al or Zn, was found to raise the deposit steeply, to several layers. All four functionals put every checked deposition from a halide, a carbonyl or RuO4 too far uphill, by about half of its enthalpy's mean size, so a lack of growth, or etching, may be false even where they agree. This model missed our pass mark against published processes (70% of each outcome right, and temperatures within 50 K, better than guessing their median and 75% in order). So did an earlier version, whose cases guided its changes. It ran at its own doses, on flat faces, and is fitted to no case, but wasn't built blind to any. Growth counted, self-limited or not, at any temperature that the paper tried, unless one foreign solid stayed favoured. The figures are rev-vdW-DF2's. Its new cases are too few for a pass. Of 6 processes that grew the metal, it grew it in 3, but all of those are just old cases with one more dose. In 6 that grew an oxide or a nitride, it grew no metal, but nothing else either. For 7 precursors, its temperatures of decomposition were a mean 219 K from the published ones (42% of the absolute temperature; +162 K with its sign), or 120 K (23%; +40 K) if their carbon can become graphite, against 85 K for guessing their median. Many of the published ones are only upper bounds, and one is disputed. On the old cases, which are no test of the changes, it grew the metal in 19 of the 24 that did (RPBE in 4, and rev-vdW-DF2 in 2 if every adsorbate crowds every other), and wrongly in 3 of the 11 that didn't. It was off by 78 K (16%; +58 K) in 18 lowest reported temperatures of growth, against 47 K for guessing, and by 267 K (50%; +255 K) in 8 of decomposition, or 126 K (24%; +37 K) with graphite, against 86 K. Temperatures outside 50 to 650 °C count as those ends, and without graphite 9 of the 15 precursors didn't decompose below 650 °C. Most of the processes that grew the metal burn the ligands of Ru, Rh or Ir, and none confirms the model's growth from a chloride, or of a silicide or an aluminide. The model also missed our pass mark on published processes for Co, Cu, Ni, Pt, W and four nitrides, with no silicide or aluminide among them. They were listed beforehand, but the model was then changed after runs on closely related cycles, and a few weren't calculated. In rev-vdW-DF2 it grew the metal in 13 of 15 that did (7 if every adsorbate crowds every other, and 4 in RPBE), though two of those were only a Cu precursor's own decomposition. The count stayed at 13 until more of nitrogen's steps were added, which made it 14, but that came after these results had been seen, so the gain is no test. It grew the metal in just 2 of 12 more that had been set aside as poorer tests. It grew a conducting nitride in 2 of 10 that did, and only from 450 °C. Of 28 that gave an oxide, another nitride or nothing, it wrongly grew the conductor in 11 (4 with that crowding), and nothing in 14. With O₂ or O₃ as the only co-reactant, all 12 processes of Co, Cu, Ni and W really gave oxides, but it gave the metal in 7. It was off by a mean 122 K (23% of the absolute temperature; +89 K with its sign) in 11 lowest reported temperatures of growth, most of all on the nitrides, against 79 K for guessing their median. In 11 temperatures of decomposition, many only bounds and none on Cu or Ni, it was off by 264 K (51%; +264 K), or 135 K (26%; +84 K) with graphite, against 66 K. Those figures count as 650 °C the 2 that didn't grow below that, and the 7 that didn't decompose (1 with graphite)."], "members": [{"member": "Si2Cl6 and then H2", "note": "As the precursor lands, a ligand already lets go of much of its hold on the metal, so its binding includes that, and its first barriers aren't those of the whole molecule. Whether a search finds such a form is partly chance, and can make similar precursors' binding differ by over 2 eV. The precursor's carbon has no sink in the model's main runs, so any that stays shuts the face, and limits the growth by assumption. A lack of deposition by the precursor alone, or a window's upper end, is therefore no sign that it's stable. In the other limit, if its carbon can also become graphite with no barrier, which may be too easy, the precursor alone still stops up to 650 °C in rev-vdW-DF2. Other residues, or fragments that don't reach bare C, can still shut the face, so that is no sign of stability either. At 350 to 400 °C in rev-vdW-DF2 the cycles don't settle, but swing, and their mean is given. Such swings need the model's uniform layer, and may not be real. Near or below the simulated amounts of O*, DFT's layers rebuild the face or react, so their saturation is unsure, and a real face may go on reacting.", "rev-vdW-DF2": 0.0, "r²SCAN+rVV10": 0.0, "optB88-vdW": 0.0, "RPBE": 0.0}, {"member": "Si2H6", "note": "As the precursor lands, a ligand already lets go of much of its hold on the metal, so its binding includes that, and its first barriers aren't those of the whole molecule. Whether a search finds such a form is partly chance, and can make similar precursors' binding differ by over 2 eV. The precursor's carbon has no sink in the model's main runs, so any that stays shuts the face, and limits the growth by assumption. A lack of deposition by the precursor alone, or a window's upper end, is therefore no sign that it's stable. In the other limit, if its carbon can also become graphite with no barrier, which may be too easy, the precursor alone still stops up to 650 °C in rev-vdW-DF2. Other residues, or fragments that don't reach bare C, can still shut the face, so that is no sign of stability either. Near or below the simulated amounts of O*, DFT's layers rebuild the face or react, so their saturation is unsure, and a real face may go on reacting.", "rev-vdW-DF2": 0.0, "r²SCAN+rVV10": 0.0, "optB88-vdW": 0.0, "RPBE": 0.0}, {"member": "Si3H8", "note": "As the precursor lands, a ligand already lets go of much of its hold on the metal, so its binding includes that, and its first barriers aren't those of the whole molecule. Whether a search finds such a form is partly chance, and can make similar precursors' binding differ by over 2 eV. The precursor's carbon has no sink in the model's main runs, so any that stays shuts the face, and limits the growth by assumption. A lack of deposition by the precursor alone, or a window's upper end, is therefore no sign that it's stable. In the other limit, if its carbon can also become graphite with no barrier, which may be too easy, the precursor alone still stops up to 650 °C in rev-vdW-DF2. Other residues, or fragments that don't reach bare C, can still shut the face, so that is no sign of stability either. Near or below the simulated amounts of O*, DFT's layers rebuild the face or react, so their saturation is unsure, and a real face may go on reacting.", "rev-vdW-DF2": 0.0, "r²SCAN+rVV10": 0.0, "optB88-vdW": 0.0, "RPBE": 0.0}, {"member": "SiCl4 and then H2", "note": "As the precursor lands, a ligand already lets go of much of its hold on the metal, so its binding includes that, and its first barriers aren't those of the whole molecule. Whether a search finds such a form is partly chance, and can make similar precursors' binding differ by over 2 eV. The precursor's carbon has no sink in the model's main runs, so any that stays shuts the face, and limits the growth by assumption. A lack of deposition by the precursor alone, or a window's upper end, is therefore no sign that it's stable. In the other limit, if its carbon can also become graphite with no barrier, which may be too easy, the precursor alone still stops up to 650 °C in rev-vdW-DF2. Other residues, or fragments that don't reach bare C, can still shut the face, so that is no sign of stability either. At 375 to 400 °C in rev-vdW-DF2 the cycles don't settle, but swing, and their mean is given. Such swings need the model's uniform layer, and may not be real. Near or below the simulated amounts of O*, DFT's layers rebuild the face or react, so their saturation is unsure, and a real face may go on reacting.", "rev-vdW-DF2": 0.0, "r²SCAN+rVV10": 0.0, "optB88-vdW": 0.0, "RPBE": 0.0}, {"member": "SiH2Cl2", "note": "As the precursor lands, a ligand already lets go of much of its hold on the metal, so its binding includes that, and its first barriers aren't those of the whole molecule. Whether a search finds such a form is partly chance, and can make similar precursors' binding differ by over 2 eV. The precursor's carbon has no sink in the model's main runs, so any that stays shuts the face, and limits the growth by assumption. A lack of deposition by the precursor alone, or a window's upper end, is therefore no sign that it's stable. In the other limit, if its carbon can also become graphite with no barrier, which may be too easy, the precursor alone still stops up to 650 °C in rev-vdW-DF2. Other residues, or fragments that don't reach bare C, can still shut the face, so that is no sign of stability either. Near or below the simulated amounts of O*, DFT's layers rebuild the face or react, so their saturation is unsure, and a real face may go on reacting.", "rev-vdW-DF2": 0.0, "r²SCAN+rVV10": 0.0, "optB88-vdW": 0.0, "RPBE": 0.0}, {"member": "SiH2I2", "note": "As the precursor lands, a ligand already lets go of much of its hold on the metal, so its binding includes that, and its first barriers aren't those of the whole molecule. Whether a search finds such a form is partly chance, and can make similar precursors' binding differ by over 2 eV. The precursor's carbon has no sink in the model's main runs, so any that stays shuts the face, and limits the growth by assumption. A lack of deposition by the precursor alone, or a window's upper end, is therefore no sign that it's stable. In the other limit, if its carbon can also become graphite with no barrier, which may be too easy, the precursor alone still stops up to 650 °C in rev-vdW-DF2. Other residues, or fragments that don't reach bare C, can still shut the face, so that is no sign of stability either. Near or below the simulated amounts of O*, DFT's layers rebuild the face or react, so their saturation is unsure, and a real face may go on reacting.", "rev-vdW-DF2": 0.0, "r²SCAN+rVV10": 0.0, "optB88-vdW": 0.0, "RPBE": 0.0}, {"member": "SiH3CH3", "note": "As the precursor lands, a ligand already lets go of much of its hold on the metal, so its binding includes that, and its first barriers aren't those of the whole molecule. Whether a search finds such a form is partly chance, and can make similar precursors' binding differ by over 2 eV. The precursor's carbon has no sink in the model's main runs, so any that stays shuts the face, and limits the growth by assumption. A lack of deposition by the precursor alone, or a window's upper end, is therefore no sign that it's stable. In the other limit, if its carbon can also become graphite with no barrier, which may be too easy, the precursor alone still stops up to 650 °C in rev-vdW-DF2. Other residues, or fragments that don't reach bare C, can still shut the face, so that is no sign of stability either. Near or below the simulated amounts of O*, DFT's layers rebuild the face or react, so their saturation is unsure, and a real face may go on reacting.", "rev-vdW-DF2": 0.0, "r²SCAN+rVV10": 0.0, "optB88-vdW": 0.0, "RPBE": 0.0}, {"member": "SiH3Cl", "note": "With shared crowding, 25 K. As the precursor lands, a ligand already lets go of much of its hold on the metal, so its binding includes that, and its first barriers aren't those of the whole molecule. Whether a search finds such a form is partly chance, and can make similar precursors' binding differ by over 2 eV. The precursor's carbon has no sink in the model's main runs, so any that stays shuts the face, and limits the growth by assumption. A lack of deposition by the precursor alone, or a window's upper end, is therefore no sign that it's stable. In the other limit, if its carbon can also become graphite with no barrier, which may be too easy, the precursor alone still stops up to 650 °C in rev-vdW-DF2. Other residues, or fragments that don't reach bare C, can still shut the face, so that is no sign of stability either. Near or below the simulated amounts of O*, DFT's layers rebuild the face or react, so their saturation is unsure, and a real face may go on reacting.", "rev-vdW-DF2": 0.0, "r²SCAN+rVV10": 0.0, "optB88-vdW": 0.0, "RPBE": 0.0}, {"member": "SiH3N(CH3)2", "note": "As the precursor lands, a ligand already lets go of much of its hold on the metal, so its binding includes that, and its first barriers aren't those of the whole molecule. Whether a search finds such a form is partly chance, and can make similar precursors' binding differ by over 2 eV. The precursor's carbon has no sink in the model's main runs, so any that stays shuts the face, and limits the growth by assumption. A lack of deposition by the precursor alone, or a window's upper end, is therefore no sign that it's stable. In the other limit, if its carbon can also become graphite with no barrier, which may be too easy, the precursor alone still stops up to 650 °C in rev-vdW-DF2. Other residues, or fragments that don't reach bare C, can still shut the face, so that is no sign of stability either. Near or below the simulated amounts of O*, DFT's layers rebuild the face or react, so their saturation is unsure, and a real face may go on reacting.", "rev-vdW-DF2": 0.0, "r²SCAN+rVV10": 0.0, "optB88-vdW": 0.0, "RPBE": 0.0}, {"member": "SiH4", "note": "As the precursor lands, a ligand already lets go of much of its hold on the metal, so its binding includes that, and its first barriers aren't those of the whole molecule. Whether a search finds such a form is partly chance, and can make similar precursors' binding differ by over 2 eV. The precursor's carbon has no sink in the model's main runs, so any that stays shuts the face, and limits the growth by assumption. A lack of deposition by the precursor alone, or a window's upper end, is therefore no sign that it's stable. In the other limit, if its carbon can also become graphite with no barrier, which may be too easy, the precursor alone still stops up to 650 °C in rev-vdW-DF2. Other residues, or fragments that don't reach bare C, can still shut the face, so that is no sign of stability either. Near or below the simulated amounts of O*, DFT's layers rebuild the face or react, so their saturation is unsure, and a real face may go on reacting.", "rev-vdW-DF2": 0.0, "r²SCAN+rVV10": 0.0, "optB88-vdW": 0.0, "RPBE": 0.0}, {"member": "SiH4 and then H2", "note": "As the precursor lands, a ligand already lets go of much of its hold on the metal, so its binding includes that, and its first barriers aren't those of the whole molecule. Whether a search finds such a form is partly chance, and can make similar precursors' binding differ by over 2 eV. The precursor's carbon has no sink in the model's main runs, so any that stays shuts the face, and limits the growth by assumption. A lack of deposition by the precursor alone, or a window's upper end, is therefore no sign that it's stable. In the other limit, if its carbon can also become graphite with no barrier, which may be too easy, the precursor alone still stops up to 650 °C in rev-vdW-DF2. Other residues, or fragments that don't reach bare C, can still shut the face, so that is no sign of stability either. Near or below the simulated amounts of O*, DFT's layers rebuild the face or react, so their saturation is unsure, and a real face may go on reacting.", "rev-vdW-DF2": 0.0, "r²SCAN+rVV10": 0.0, "optB88-vdW": 0.0, "RPBE": 0.0}, {"member": "SiHCl3 and then H2", "note": "As the precursor lands, a ligand already lets go of much of its hold on the metal, so its binding includes that, and its first barriers aren't those of the whole molecule. Whether a search finds such a form is partly chance, and can make similar precursors' binding differ by over 2 eV. The precursor's carbon has no sink in the model's main runs, so any that stays shuts the face, and limits the growth by assumption. A lack of deposition by the precursor alone, or a window's upper end, is therefore no sign that it's stable. In the other limit, if its carbon can also become graphite with no barrier, which may be too easy, the precursor alone still stops up to 650 °C in rev-vdW-DF2. Other residues, or fragments that don't reach bare C, can still shut the face, so that is no sign of stability either. Near or below the simulated amounts of Ni* and O*, DFT's layers rebuild the face or react, so their saturation is unsure, and a real face may go on reacting.", "rev-vdW-DF2": 0.0, "r²SCAN+rVV10": 0.0, "optB88-vdW": 0.0, "RPBE": 0.0}], "agreement": {"margin": 25.0, "all methods but RPBE": {"on_each_member's_sign": {"agree": 0, "disagree": 0, "too_close_to_tell": 12}, "on_each_pair's_order": {"agree": 0, "disagree": 0, "too_close_to_tell": 66}}, "all methods": {"on_each_member's_sign": {"agree": 0, "disagree": 0, "too_close_to_tell": 12}, "on_each_pair's_order": {"agree": 0, "disagree": 0, "too_close_to_tell": 66}}, "r²SCAN+rVV10 against rev-vdW-DF2": {"on_each_member's_sign": {"agree": 0, "disagree": 0, "too_close_to_tell": 12}, "on_each_pair's_order": {"agree": 0, "disagree": 0, "too_close_to_tell": 66}, "mean_difference": 0.0, "mean_absolute_difference_as_percent_of_the_mean_size": null, "mean_absolute_difference_in_changes_between_members_as_percent_of_their_mean_size": null}, "optB88-vdW against rev-vdW-DF2": {"on_each_member's_sign": {"agree": 0, "disagree": 0, "too_close_to_tell": 12}, "on_each_pair's_order": {"agree": 0, "disagree": 0, "too_close_to_tell": 66}, "mean_difference": 0.0, "mean_absolute_difference_as_percent_of_the_mean_size": null, "mean_absolute_difference_in_changes_between_members_as_percent_of_their_mean_size": null}, "RPBE against rev-vdW-DF2": {"on_each_member's_sign": {"agree": 0, "disagree": 0, "too_close_to_tell": 12}, "on_each_pair's_order": {"agree": 0, "disagree": 0, "too_close_to_tell": 66}, "mean_difference": 0.0, "mean_absolute_difference_as_percent_of_the_mean_size": null, "mean_absolute_difference_in_changes_between_members_as_percent_of_their_mean_size": null}}}]}